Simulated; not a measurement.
{"series": "The size of Cr on a site of B in crystals with a gap, at the charge -1", "what_changes": "the host", "about": "These values are gathered from the members' own records, and the series may have further members that aren't given here. A pair of members is compared in the methods that have both. The methods disagree on it if two put it in opposite orders, each by more than any stated margin, and it's otherwise too close to tell if one is within that margin. Signs are counted likewise. A percentage is null where the mean size is within the margin. Agreement between methods doesn't show that they're right.", "quantities": [{"quantity": "the relaxation volume with the Fermi level tied to the valence band's edge, in Å³", "methods_and_checks": ["Plane-wave PAW DFT, from supercells' stresses, with each method on its own lattice. Against measurements, and as a share of their mean size, HSE06 missed the volumes of 12 dopants in Si, Ge, GaAs and diamond by 20% on average, the pressure shifts of 16 levels in Si, Ge, GaAs and InP by 19%, and the traceless dipoles of 6 defects in Si and diamond by 26%, with every clear sign right. Most of those levels' shifts are largely the band's own. No other host was checked, and so no oxide or nitride."], "members": [{"member": "zinc-blende BAs", "HSE06": 17.0, "DD-r²SCAN": 17.0, "r²SCAN": 16.6}, {"member": "zinc-blende BN", "HSE06": 11.7, "DD-r²SCAN": 11.9, "r²SCAN": 11.8}], "agreement": {"margin": 0.7, "all methods": {"on_each_member's_sign": {"agree": 2, "disagree": 0}, "on_each_pair's_order": {"agree": 1, "disagree": 0}}, "DD-r²SCAN against HSE06": {"on_each_member's_sign": {"agree": 2, "disagree": 0}, "on_each_pair's_order": {"agree": 1, "disagree": 0}, "mean_difference": 0.1, "mean_absolute_difference_as_percent_of_the_mean_size": 0.7, "mean_absolute_difference_in_changes_between_members_as_percent_of_their_mean_size": 3.8}, "r²SCAN against HSE06": {"on_each_member's_sign": {"agree": 2, "disagree": 0}, "on_each_pair's_order": {"agree": 1, "disagree": 0}, "mean_difference": -0.15, "mean_absolute_difference_as_percent_of_the_mean_size": 1.7, "mean_absolute_difference_in_changes_between_members_as_percent_of_their_mean_size": 9.4}}}]}